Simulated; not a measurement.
{"material": "P4₁2₁2 Ti₅Si₄(001) on I4/mmm OsAl₂(001)", "family": "metals on semiconductors and insulators", "design": {"substrate": "OsAl2", "film": "Ti5Si4", "fit": 1}, "method": "One abrupt interface between two stoichiometric slabs in vacuum, at 0 K, with the film strained to the substrate. Indices are on the axes of each space group's standard setting. Each crystal was relaxed beforehand in r²SCAN+rVV10 in VASP. The learned potential PET-MAD ranked its faces and endings, and with D3 chose the arrangement, and but for magnetic metals and some other magnets set the film's thinning and inner displacements and each slab's far face, which DFT holds as they are. r²SCAN+rVV10 in our DFT code (PAW, 480 eV, dipole correction) relaxed up to 6 Å on each side of the interface, and the same atoms of each slab alone, for up to three pairs of endings. The values are those of the pair with the highest work of separation less the cost of its two cuts, which is the potential's less what the bare slabs gain in DFT. Band edges are those of the unstrained bulk crystals in HSE06, plus any spin–orbit shift from r²SCAN in VASP, lined up by the atoms' potentials in each slab's middle, and followed to the interface along any field there.", "check_against_measurements": {"summary": "The barriers were compared with published measurements on 249 pairs, whatever face was measured and with a pair's two barriers related by its measured gap, and were 0.45 eV off for electrons and 0.53 for holes (root mean square), with the largest misses on wide gaps. Their differences between two substrates under one metal beat predicting none, though for electrons only narrowly without the gaps of over 5 eV, but those between two metals on one substrate didn't: they were 0.44 eV off against 0.38, though 70% of those measured at 0.2 eV or more had the right sign. The works were compared with those of 62 pairs, mostly from liquid drops on ceramics or glass and then raised by 28% (the median by which the solid metals' calculated surface energies exceed their liquids' measured surface tensions), and were 0.76 J/m² too high on average, most of all on nitrides, SiC and diamond, and their differences were worse than predicting none (1.04 against 0.54 J/m²). The dipole is unchecked. Where two metals' barriers were calculated to differ by 0.65 eV or more, the measured difference was typically a third of that, so a ranking of metals is the calculation's, and may not hold in real contacts. The 25 electron barriers that were calculated at 0.6 eV or less, with 1.5 eV or more for holes, were 0.5 eV too low on average. About a fifth of the library was added after this comparison: most of its magnets, ordered alloys and semimetals, every crystal of over 24 atoms, and those with Pr, Nd or a noble gas. Eleven electron barriers with those metals, seven of them Cr's, were then 0.77 eV off, or 0.43 without Cr on BN, which was 2.2 eV too low. Three more were stopped unfinished.", "properties": {"electron barrier": {"bar": "missed, with an error in a change of substrate of 0.63 eV, against a bar of 0.40 and 1.31 for predicting no change", "least_change_taken_as_resolved": "0.65 eV"}, "hole barrier": {"bar": "missed, with an error in a change of substrate of 0.80 eV, against a bar of 0.40 and 1.71 for predicting no change", "least_change_taken_as_resolved": "0.8 eV"}}, "failed": {"a barrier's change between two metals on one substrate": "an error of 0.44 eV, against a bar of 0.40 and 0.38 for predicting no change", "work of separation": "an error in a change of 1.04 J/m², against a bar of 0.45 and 0.54 for predicting no change"}}, "known_limit": "Against measurements of liquid metals on crystals with a gap, this method's works of separation did worse than predicting no change. They are those of ideal, clean faces, and can be many times the measured ones, above all on diamond, SiC and nitrides. Our DFT code often warns that a k-mesh, which is shifted off Γ, lacks the crystal's symmetry. For 107 bulk crystals with that warning, the HSE06 gaps were within 0.1 eV of VASP's. Its effect on the slabs is untested.", "warnings": ["Only those faces of Ti₅Si₄ that have small cells were tried, so it may have one of lower energy.", "Nothing tests how far the two crystals would react in time, or whether this interface could be grown. Other faces, endings or oxygen contents can give very different values."], "caution": "Some of these results are doubtful; see the notes after them.", "substrate": {"formula": "OsAl2", "space_group": "I4/mmm", "lattice_lengths_A": [3.149, 3.149, 8.285], "face": "(001)", "cells_in_the_ending": 1, "outer_planes_before_relaxing": "Al, Os at 1.3 Å, Al at 2.7 Å", "on_the_relaxed_bare_face": "each element's outermost atom lies at a depth of 0.0 Å for Al and 1.3 Å for Os", "hse06_gap_eV": 1.03, "r2scan_rvv10_gap_without_spin_orbit_coupling_eV": 0.5, "spin_orbit_coupling_included": true, "bare_ionisation_energy_eV": 3.94, "bare_electron_affinity_eV": 2.9}, "film": {"formula": "Ti5Si4", "space_group": "P4_12_12", "lattice_lengths_A": [6.679, 6.679, 12.144], "face": "(001)", "cells_in_the_ending": 1, "outer_planes_before_relaxing": "Si, Ti at 0.4 Å, Ti at 0.8 Å, Ti at 1.2 Å (the cut goes through a plane of Si₂, and leaves it partly filled, with Si)", "on_the_relaxed_bare_face": "each element's outermost atom lies at a depth of 0.0 Å for Si and 0.7 Å for Ti", "note": "The lattice lengths are the unstrained crystal's, and the bare levels the strained film's.", "bare_work_function_eV": 4.03}, "fit": "2 cells of Ti₅Si₄(001) on 9 of OsAl₂(001), with [1-10] along [010], in 89.3 Å² and 234 atoms; the film is strained by +0.0% and +0.0% in the plane and +0.1% along its normal", "values": {"electron_barrier_eV": 0.6, "hole_barrier_eV": 0.43, "work_of_separation_J_per_m2": 2.97, "shortest_distance_across_A": 2.37, "interface_dipole_eV": 0.52}, "standard_errors": {"electron_barrier_eV": 0.06, "hole_barrier_eV": 0.06, "interface_dipole_eV": 0.06}, "definitions": {"electron_barrier_eV": "The substrate's conduction edge less the Fermi level.", "hole_barrier_eV": "The Fermi level less the substrate's valence edge.", "work_of_separation_J_per_m2": "The energy to part the interface into two relaxed slabs, with the film still strained.", "shortest_distance_across_A": "The shortest distance between an atom of the substrate and one of the film.", "interface_dipole_eV": "How far joining raises the film's levels against the substrate's, from where a common vacuum level puts them.", "standard_errors": "Rough allowances for tied endings, a field in a slab, charge in r²SCAN's bands or a semimetal's gap on the k-mesh. They aren't statistical, and leave out the method's own error."}, "search": ["the learned potential PET-MAD, with D3's dispersion, relaxed 30 placings of 3 pairs of endings, and has a work of separation of 3.19 J/m² for this one", "OsAl₂ ends, before relaxing and in one cell of its face, in Al, Os at 1.3 Å, Al at 2.7 Å", "Ti₅Si₄ ends, before relaxing and in one cell of its face, in Si, Ti at 0.4 Å, Ti at 0.8 Å, Ti at 1.2 Å (the cut goes through a plane of Si₂, and leaves it partly filled, with Si)", "Ti₅Si₄ is chiral, and the search may have laid it in either hand"], "other_endings": ["in the same DFT with Ti₅Si₄ ending in Ti, Ti at 0.4 Å, Si₂ at 0.9 Å, Ti₂ at 1.5 Å, which ranks 0.16 J/m² behind: electron barrier 0.49 eV, hole barrier 0.55 eV, dipole +0.21 eV and work of separation 2.66 J/m², with a bare work function of 3.60 eV for Ti₅Si₄ and Ti–Al nearest across (its joined cell's furthest atom, of Al, moved 0.97 Å; less sure, for a field in a slab and states deep in a bare slab's gap)", "in the same DFT with Ti₅Si₄ ending in Ti, Si₂ at 0.5 Å, Ti₂ at 1.1 Å, Si₂ at 1.8 Å, which ranks 0.22 J/m² behind: electron barrier 0.43 eV, hole barrier 0.60 eV, dipole +1.08 eV and work of separation 2.60 J/m², with a bare work function of 4.42 eV for Ti₅Si₄ and Si–Al nearest across (its joined cell's furthest atom, of Ti, moved 0.64 Å; less sure, for a field in a slab and states deep in a bare slab's gap)"], "bonding": "shortest distance across 2.37 Å (Si–Al, the film's atom first); contacts within 1.17 times their covalent radii and 0.7 Å of both atoms' shortest: Si–Al 9.0 per nm² at 2.37–2.52 Å, Si–Os 4.5 per nm² at 2.49–2.52 Å, Ti–Al 26.9 per nm² at 2.51–3.09 Å, Ti–Os 2.2 per nm² at 3.16–3.20 Å", "structure": {"cell_A": [[9.447, 0.0, 0.0], [0.0, 9.447, 0.0], [0.0, 0.0, 50.4]], "symbols": "Al Os Al Al Os Al Al Os Al Al Os Al Al Os Al Al Os Al Al Os Al Al Os Al Al Os Al Al Os Al Al Os Al Al Os Al Al Os Al Al Os Al Al Os Al Al Os Al Al Os Al Al Os Al Al Os Al Al Os Al Al Os Al Al Os Al Al Os Al Al Os Al Al Os Al Al Os Al Al Os Al Al Os Al Al Os Al Al Os Al Al Os Al Al Os Al Al Os Al Al Os Al Al Os Al Al Os Al Al Os Al Al Os Al Al Os Al Al Os Al Al Os Al Al Os Al Al Os Al Al Os Al Al Os Al Al Os Al Al Os Al Al Os Al Al Os Al Al Os Al Al Os Al Al Os Al Al Os Al Al Os Al Si Ti Ti Si Si Ti Ti Ti Si Si Ti Ti Si Si Ti Ti Ti Si Si Ti Ti Si Si Ti Ti Ti Si Si Ti Ti Si Si Ti Ti Ti Si Si Ti Ti Si Si Ti Ti Ti Si Si Ti Ti Si Si Ti Ti Ti Si Si Ti Ti Si Si Ti Ti Ti Si Si Ti Ti Si Si Ti Ti Ti Si", "substrate_atoms": 162, "positions_from_the_learned_potential_A": [[0.01, 0.0, 7.21], [1.58, 1.57, 8.53], [0.0, 0.0, 9.85], [1.58, 1.58, 11.33], [0.0, 0.0, 12.63], [1.57, 1.57, 13.97], [0.0, 0.0, 15.44], [1.57, 1.57, 16.78], [0.0, 0.0, 18.11], [1.57, 1.57, 19.58], [0.0, 0.0, 20.92], [1.57, 1.57, 22.26], [0.0, 0.0, 23.72], [1.57, 1.57, 25.06], [0.02, 0.07, 26.39], [1.56, 1.66, 28.16], [9.4, 9.43, 29.19], [2.72, 1.22, 31.19], [0.01, 3.15, 7.21], [1.58, 4.72, 8.53], [0.0, 3.15, 9.85], [1.58, 4.72, 11.33], [0.0, 3.15, 12.63], [1.57, 4.72, 13.97], [0.0, 3.15, 15.44], [1.57, 4.72, 16.78], [0.0, 3.15, 18.11], [1.57, 4.72, 19.58], [0.0, 3.15, 20.92], [1.57, 4.72, 22.26], [0.0, 3.15, 23.72], [1.57, 4.72, 25.06], [0.05, 3.16, 26.39], [1.56, 4.65, 28.21], [9.37, 3.15, 29.46], [0.46, 5.1, 31.23], [0.01, 6.3, 7.21], [1.58, 7.87, 8.53], [0.0, 6.3, 9.85], [1.58, 7.87, 11.33], [0.0, 6.3, 12.63], [1.57, 7.87, 13.97], [0.0, 6.3, 15.44], [1.57, 7.87, 16.78], [0.0, 6.3, 18.11], [1.57, 7.87, 19.58], [0.0, 6.3, 20.92], [1.57, 7.87, 22.26], [0.0, 6.3, 23.72], [1.57, 7.87, 25.06], [0.02, 6.23, 26.39], [1.57, 7.86, 27.78], [9.38, 6.36, 29.12], [1.58, 7.9, 30.3], [3.15, 0.0, 7.21], [4.73, 1.57, 8.53], [3.15, 0.0, 9.85], [4.73, 1.58, 11.33], [3.15, 0.0, 12.63], [4.72, 1.57, 13.97], [3.15, 0.0, 15.44], [4.72, 1.57, 16.78], [3.15, 0.0, 18.11], [4.72, 1.57, 19.58], [3.15, 0.0, 20.92], [4.72, 1.57, 22.26], [3.15, 0.0, 23.72], [4.72, 1.57, 25.06], [3.12, 0.06, 26.39], [4.71, 1.66, 27.87], [3.2, 9.4, 29.07], [4.99, 1.32, 30.49], [3.15, 3.15, 7.21], [4.73, 4.72, 8.53], [3.15, 3.15, 9.85], [4.73, 4.72, 11.33], [3.15, 3.15, 12.63], [4.72, 4.72, 13.97], [3.15, 3.15, 15.44], [4.72, 4.72, 16.78], [3.15, 3.15, 18.11], [4.72, 4.72, 19.58], [3.15, 3.15, 20.92], [4.72, 4.72, 22.26], [3.15, 3.15, 23.72], [4.72, 4.72, 25.06], [3.1, 3.17, 26.41], [4.71, 4.63, 28.04], [3.22, 3.11, 29.41], [5.08, 5.79, 31.12], [3.15, 6.3, 7.21], [4.73, 7.87, 8.53], [3.15, 6.3, 9.85], [4.73, 7.87, 11.33], [3.15, 6.3, 12.63], [4.72, 7.87, 13.97], [3.15, 6.3, 15.44], [4.72, 7.87, 16.78], [3.15, 6.3, 18.11], [4.72, 7.87, 19.58], [3.15, 6.3, 20.92], [4.72, 7.87, 22.26], [3.15, 6.3, 23.72], [4.72, 7.87, 25.06], [3.13, 6.21, 26.41], [4.68, 7.85, 27.71], [3.19, 6.33, 29.22], [4.91, 8.09, 30.35], [6.3, 0.0, 7.21], [7.88, 1.57, 8.53], [6.3, 0.0, 9.85], [7.87, 1.58, 11.33], [6.3, 0.0, 12.63], [7.87, 1.57, 13.97], [6.3, 0.0, 15.44], [7.87, 1.57, 16.78], [6.3, 0.0, 18.11], [7.87, 1.57, 19.58], [6.3, 0.0, 20.92], [7.87, 1.57, 22.26], [6.3, 0.0, 23.72], [7.87, 1.57, 25.06], [6.31, 0.04, 26.35], [7.91, 1.68, 27.94], [6.31, 9.42, 28.9], [7.51, 1.09, 30.7], [6.3, 3.15, 7.21], [7.88, 4.72, 8.53], [6.3, 3.15, 9.85], [7.87, 4.72, 11.33], [6.3, 3.15, 12.63], [7.87, 4.72, 13.97], [6.3, 3.15, 15.44], [7.87, 4.72, 16.78], [6.3, 3.15, 18.11], [7.87, 4.72, 19.58], [6.3, 3.15, 20.92], [7.87, 4.72, 22.26], [6.3, 3.15, 23.72], [7.87, 4.72, 25.06], [6.3, 3.16, 26.38], [7.89, 4.65, 27.94], [6.32, 3.11, 29.28], [7.54, 5.0, 30.56], [6.3, 6.3, 7.21], [7.88, 7.87, 8.53], [6.3, 6.3, 9.85], [7.87, 7.87, 11.33], [6.3, 6.3, 12.63], [7.87, 7.87, 13.97], [6.3, 6.3, 15.44], [7.87, 7.87, 16.78], [6.3, 6.3, 18.11], [7.87, 7.87, 19.58], [6.3, 6.3, 20.92], [7.87, 7.87, 22.26], [6.3, 6.3, 23.72], [7.87, 7.87, 25.06], [6.29, 6.25, 26.37], [7.91, 7.87, 27.72], [6.27, 6.34, 28.96], [7.67, 7.83, 30.39], [3.12, 1.05, 43.19], [5.51, 0.92, 42.88], [0.73, 0.89, 42.8], [0.22, 3.25, 42.3], [1.26, 7.96, 42.21], [7.86, 7.88, 41.68], [7.84, 1.52, 41.4], [7.83, 4.59, 40.85], [1.23, 4.64, 40.61], [0.29, 9.35, 40.47], [0.69, 2.27, 39.89], [5.46, 2.24, 39.82], [3.1, 1.87, 39.25], [7.83, 2.72, 39.09], [7.81, 9.38, 38.73], [0.01, 4.65, 38.33], [1.67, 9.38, 37.95], [1.64, 2.76, 37.57], [6.37, 1.85, 37.39], [4.01, 2.23, 36.84], [8.78, 2.25, 36.81], [9.14, 9.35, 36.22], [8.24, 4.64, 36.09], [1.64, 4.61, 35.7], [1.63, 1.54, 35.31], [1.61, 7.88, 34.96], [8.26, 7.88, 34.51], [9.19, 3.17, 34.49], [8.68, 0.85, 33.76], [3.97, 0.84, 33.67], [6.32, 1.24, 33.09], [1.6, 0.23, 33.12], [1.61, 3.15, 32.71], [0.01, 7.88, 32.25], [7.99, 3.12, 32.23], [0.3, 1.34, 31.32], [7.84, 5.78, 43.19], [0.78, 5.64, 42.88], [5.46, 5.62, 42.8], [4.94, 7.97, 42.3], [5.98, 3.23, 42.21], [3.14, 3.16, 41.68], [3.12, 6.24, 41.4], [3.11, 9.32, 40.85], [5.95, 9.36, 40.61], [5.02, 4.63, 40.47], [5.41, 6.99, 39.89], [0.74, 6.96, 39.82], [7.82, 6.6, 39.25], [3.1, 7.45, 39.09], [3.09, 4.65, 38.73], [4.73, 9.37, 38.33], [6.39, 4.66, 37.95], [6.36, 7.48, 37.57], [1.65, 6.57, 37.39], [8.74, 6.96, 36.85], [4.05, 6.97, 36.8], [4.44, 4.62, 36.2], [3.52, 9.36, 36.07], [6.34, 9.34, 35.69], [6.36, 6.26, 35.29], [6.35, 3.15, 34.88], [3.55, 3.15, 34.49], [4.43, 7.88, 34.46], [4.04, 5.5, 33.74], [8.72, 5.53, 33.73], [1.65, 5.97, 33.25], [6.42, 5.01, 33.04], [6.33, 7.92, 32.81], [4.77, 3.22, 32.16], [3.18, 7.8, 32.23], [2.92, 4.84, 31.23]], "relaxed_positions_A": [[0.01, 0.0, 7.21], [1.58, 1.57, 8.53], [0.0, 0.0, 9.85], [1.58, 1.58, 11.33], [0.0, 0.0, 12.63], [1.57, 1.57, 13.97], [0.0, 0.0, 15.44], [1.57, 1.57, 16.78], [0.0, 0.0, 18.11], [1.57, 1.57, 19.58], [0.0, 0.0, 20.92], [1.57, 1.57, 22.26], [0.0, 0.0, 23.72], [1.57, 1.57, 25.06], [0.01, 0.08, 26.43], [1.56, 1.64, 28.12], [9.41, 9.43, 29.21], [2.75, 1.19, 31.19], [0.01, 3.15, 7.21], [1.58, 4.72, 8.53], [0.0, 3.15, 9.85], [1.58, 4.72, 11.33], [0.0, 3.15, 12.63], [1.57, 4.72, 13.97], [0.0, 3.15, 15.44], [1.57, 4.72, 16.78], [0.0, 3.15, 18.11], [1.57, 4.72, 19.58], [0.0, 3.15, 20.92], [1.57, 4.72, 22.26], [0.0, 3.15, 23.72], [1.57, 4.72, 25.06], [0.04, 3.14, 26.42], [1.59, 4.66, 28.12], [9.41, 3.2, 29.44], [0.46, 5.16, 31.24], [0.01, 6.3, 7.21], [1.58, 7.87, 8.53], [0.0, 6.3, 9.85], [1.58, 7.87, 11.33], [0.0, 6.3, 12.63], [1.57, 7.87, 13.97], [0.0, 6.3, 15.44], [1.57, 7.87, 16.78], [0.0, 6.3, 18.11], [1.57, 7.87, 19.58], [0.0, 6.3, 20.92], [1.57, 7.87, 22.26], [0.0, 6.3, 23.72], [1.57, 7.87, 25.06], [0.03, 6.24, 26.41], [1.58, 7.87, 27.8], [9.41, 6.33, 29.09], [1.57, 7.9, 30.31], [3.15, 0.0, 7.21], [4.73, 1.57, 8.53], [3.15, 0.0, 9.85], [4.73, 1.58, 11.33], [3.15, 0.0, 12.63], [4.72, 1.57, 13.97], [3.15, 0.0, 15.44], [4.72, 1.57, 16.78], [3.15, 0.0, 18.11], [4.72, 1.57, 19.58], [3.15, 0.0, 20.92], [4.72, 1.57, 22.26], [3.15, 0.0, 23.72], [4.72, 1.57, 25.06], [3.12, 0.06, 26.41], [4.73, 1.64, 27.9], [3.2, 9.42, 29.08], [5.11, 1.39, 30.54], [3.15, 3.15, 7.21], [4.73, 4.72, 8.53], [3.15, 3.15, 9.85], [4.73, 4.72, 11.33], [3.15, 3.15, 12.63], [4.72, 4.72, 13.97], [3.15, 3.15, 15.44], [4.72, 4.72, 16.78], [3.15, 3.15, 18.11], [4.72, 4.72, 19.58], [3.15, 3.15, 20.92], [4.72, 4.72, 22.26], [3.15, 3.15, 23.72], [4.72, 4.72, 25.06], [3.11, 3.15, 26.42], [4.69, 4.64, 28.0], [3.2, 3.1, 29.41], [5.06, 5.79, 31.11], [3.15, 6.3, 7.21], [4.73, 7.87, 8.53], [3.15, 6.3, 9.85], [4.73, 7.87, 11.33], [3.15, 6.3, 12.63], [4.72, 7.87, 13.97], [3.15, 6.3, 15.44], [4.72, 7.87, 16.78], [3.15, 6.3, 18.11], [4.72, 7.87, 19.58], [3.15, 6.3, 20.92], [4.72, 7.87, 22.26], [3.15, 6.3, 23.72], [4.72, 7.87, 25.06], [3.14, 6.22, 26.43], [4.7, 7.87, 27.75], [3.19, 6.31, 29.23], [4.87, 8.13, 30.41], [6.3, 0.0, 7.21], [7.88, 1.57, 8.53], [6.3, 0.0, 9.85], [7.87, 1.58, 11.33], [6.3, 0.0, 12.63], [7.87, 1.57, 13.97], [6.3, 0.0, 15.44], [7.87, 1.57, 16.78], [6.3, 0.0, 18.11], [7.87, 1.57, 19.58], [6.3, 0.0, 20.92], [7.87, 1.57, 22.26], [6.3, 0.0, 23.72], [7.87, 1.57, 25.06], [6.32, 0.05, 26.39], [7.91, 1.68, 28.01], [6.35, 9.42, 28.99], [7.53, 0.49, 31.17], [6.3, 3.15, 7.21], [7.88, 4.72, 8.53], [6.3, 3.15, 9.85], [7.87, 4.72, 11.33], [6.3, 3.15, 12.63], [7.87, 4.72, 13.97], [6.3, 3.15, 15.44], [7.87, 4.72, 16.78], [6.3, 3.15, 18.11], [7.87, 4.72, 19.58], [6.3, 3.15, 20.92], [7.87, 4.72, 22.26], [6.3, 3.15, 23.72], [7.87, 4.72, 25.06], [6.3, 3.15, 26.42], [7.89, 4.66, 27.9], [6.31, 3.16, 29.23], [7.54, 4.93, 30.54], [6.3, 6.3, 7.21], [7.88, 7.87, 8.53], [6.3, 6.3, 9.85], [7.87, 7.87, 11.33], [6.3, 6.3, 12.63], [7.87, 7.87, 13.97], [6.3, 6.3, 15.44], [7.87, 7.87, 16.78], [6.3, 6.3, 18.11], [7.87, 7.87, 19.58], [6.3, 6.3, 20.92], [7.87, 7.87, 22.26], [6.3, 6.3, 23.72], [7.87, 7.87, 25.06], [6.28, 6.25, 26.39], [7.91, 7.88, 27.75], [6.26, 6.33, 28.98], [7.73, 7.63, 30.39], [3.07, 1.03, 43.23], [5.46, 0.89, 42.92], [0.69, 0.87, 42.85], [0.17, 3.22, 42.34], [1.21, 7.93, 42.25], [7.82, 7.85, 41.72], [7.8, 1.49, 41.45], [7.79, 4.57, 40.89], [1.18, 4.61, 40.65], [0.25, 9.33, 40.51], [0.64, 2.24, 39.93], [5.42, 2.21, 39.87], [3.05, 1.85, 39.3], [7.78, 2.7, 39.14], [7.76, 9.35, 38.77], [-0.04, 4.62, 38.37], [1.62, 9.36, 37.99], [1.59, 2.73, 37.61], [6.32, 1.82, 37.44], [3.96, 2.23, 36.88], [8.73, 2.24, 36.84], [9.1, 9.34, 36.26], [8.21, 4.61, 36.12], [1.59, 4.59, 35.71], [1.58, 1.52, 35.34], [1.57, 7.88, 35.03], [8.24, 7.87, 34.55], [9.13, 3.15, 34.49], [8.64, 0.82, 33.76], [3.89, 0.82, 33.74], [6.24, 1.21, 33.22], [1.55, 0.24, 33.12], [1.59, 3.16, 32.71], [0.0, 7.88, 32.29], [7.9, 3.05, 32.22], [0.26, 1.45, 31.2], [7.79, 5.75, 43.23], [0.74, 5.62, 42.92], [5.41, 5.59, 42.85], [4.89, 7.95, 42.34], [5.93, 3.21, 42.25], [3.09, 3.13, 41.72], [3.07, 6.21, 41.45], [3.06, 9.29, 40.89], [5.91, 9.34, 40.65], [4.97, 4.6, 40.51], [5.37, 6.96, 39.93], [0.69, 6.93, 39.87], [7.78, 6.57, 39.3], [3.06, 7.42, 39.14], [3.04, 4.63, 38.77], [4.69, 9.34, 38.37], [6.34, 4.63, 37.99], [6.31, 7.46, 37.61], [1.6, 6.55, 37.44], [8.69, 6.95, 36.88], [4.0, 6.96, 36.85], [4.39, 4.61, 36.24], [3.49, 9.34, 36.12], [6.3, 9.31, 35.74], [6.32, 6.24, 35.33], [6.31, 3.15, 34.92], [3.49, 3.14, 34.53], [4.38, 7.86, 34.49], [4.02, 5.48, 33.74], [8.69, 5.52, 33.76], [1.62, 5.96, 33.31], [6.4, 4.99, 33.06], [6.32, 7.89, 32.8], [4.7, 3.22, 32.24], [3.13, 7.77, 32.27], [2.9, 4.82, 31.22]], "largest_force_eV_per_A": 0.063}, "notes_on_the_results": {"warnings": ["The slab of OsAl₂ carries a field, by which its levels are put 0.39 eV higher at the interface than in its middle. The values are less sure for that.", "Alone, the slab of OsAl₂ has states deep in its gap, as a face that isn't fully reconstructed does. Its bare levels, the dipole and the work may therefore be far from a real surface's, and so may the line-up where the crystals hardly bond.", "The joined cell has rearranged, moving an atom of Al in OsAl₂ by 1.4 Å and an atom of Si in Ti₅Si₄ by 2.3 Å, and another search could end elsewhere."]}, "run_times": ["structure search with the learned potential PET-MAD and D3 (234 atoms): 335 s on 16 vCPUs (Intel Xeon).", "r²SCAN+rVV10 potentials and edges of a bulk crystal in our DFT code (3 atoms): 3 s on 16 vCPUs (AMD EPYC).", "HSE06 band edges of a bulk crystal in our DFT code (3 atoms): 5 s on 16 vCPUs (AMD EPYC).", "r²SCAN+rVV10 relaxation of a slab in our DFT code, 7 runs (72 to 234 atoms): 87 to 745 s each on 16 vCPUs (AMD EPYC, Intel Xeon).", "r²SCAN+rVV10 single point of a slab in our DFT code, 3 runs (234 atoms): 259 to 378 s each on 60 vCPUs (AMD EPYC, Intel Xeon).", "r²SCAN+rVV10 single point of a slab in our DFT code, 4 runs (72 to 162 atoms): 67 to 540 s each on 16 vCPUs (AMD EPYC, Intel Xeon)."]}